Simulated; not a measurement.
{"formula": "EuGa2Br8", "space_group": "C2/m", "property": "Bader charges", "method": {"name": "r²SCAN+rVV10, with Bader's analysis of the density", "program": "our DFT code", "known_error": "In our tests on over 100 crystals, our DFT code's and VASP's mean charges of an element differed by 0.01 e in the median, and by about 0.3 e at most, in perchlorates, where our DFT code's match a calculation with all the electrons."}, "notes": ["Sites are numbered by element in the order of the structure's list, and are given only where an element's atoms differ by 0.05 e or more.", "A Bader charge is not an oxidation state: in a salt it's usually smaller, and in an alloy it also counts how the atoms share the space.", "Our own script averages the atoms' charges, and gives any maximum of the density on a bond between two like atoms of a non-metal or metalloid to those atoms.", "The remaining notes are on the crystal's structure and ground state.", "r²SCAN can make the volume of a compound of divalent Eu 5% too small.", "r²SCAN puts europium's filled 4f states too high, so the real gap may be much wider than r²SCAN's.", "r²SCAN+rVV10 can choose the wrong magnetic order, or give one to a crystal that really has none."], "caution": "The crystal's structure or ground state is in some doubt; see the notes after the results.", "structure": {"cell": {"a": 13.364, "b": 8.057, "c": 7.052, "beta": 102.78}, "sites": [["Eu", "2a", 0, 0, 0], ["Ga", "4i", 0.1999, 0, 0.6737], ["Br", "4i", 0.1821, 0, 0.3325], ["Br", "4i", 0.3748, 0, 0.7937], ["Br", "8j", 0.1125, 0.2287, 0.768]], "relaxed_in": "r²SCAN+rVV10", "starting_structure": "a guess, made by putting other elements into another crystal's structure, and relaxing or resizing it with learned potentials"}, "values": {"mean_charges_e": {"Eu": 1.57, "Ga": 1.4, "Br": -0.55}, "charges_of_unlike_sites_e": {"Br1": -0.58, "Br2": -0.51, "Br3": -0.55}, "mean_basin_volumes_Å3": {"Eu": 21.9, "Ga": 12.7, "Br": 39.8}}, "ground_state": {"method": "r²SCAN+rVV10", "program": "our DFT code", "energy_above_hull_meV_per_atom": 8, "magnetic_order": "ferromagnetic", "kind_of_order_is_decided_in_this_method": false}, "notes_on_the_results": {"notes": ["The remaining notes are on the crystal's structure and ground state.", "The crystal's relaxation moved far from the starting structure.", "The magnetic order is undecided, since the lowest states are too close to rank with confidence. The spins lie 7.1 Å or more apart and hardly couple, so they would be paramagnetic at all but the lowest temperatures."]}, "run_times": {"this_property": ["Our DFT code, r²SCAN+rVV10 single point with Bader charges (11 atoms, 144 k-points, spin-polarised): 42 s on 16 vCPUs (Intel Xeon)."]}}